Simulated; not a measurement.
{"series": "Whole layers of Hf", "what_changes": "the substrate", "about": "These values are gathered from the members' own records, and the series may have further members that aren't given here. A pair of members is compared in the methods that have both. The methods disagree on it if two put it in opposite orders, each by more than any stated margin, and it's otherwise too close to tell if one is within that margin. Signs are counted likewise. A percentage is null where the mean size is within the margin. Agreement between methods doesn't show that they're right.", "quantities": [{"quantity": "layer 1's energy per atom over the bulk metal, in eV", "methods_and_checks": ["Slab DFT in our DFT code, on pseudomorphic layers in the face's smallest cell, whose stacking r²SCAN+rVV10 chose and each method relaxed (VASP's values are single points). A negative first layer wets. This method missed our own mark against measurements. In r²SCAN+rVV10 the first layer's sign gave the observed growth in 29 of 35 pairs, and wrongly said 'wets' in 1 and 'does not wet' in 5, while guessing that metals alone are wetted gets 29. Most of the latter misses are cobalt's. Real growth needn't be in equilibrium, and no nitride or carbide was among those pairs. On twelve of their own faces, metals' layers, which should be zero, were within 0.04 eV of it (about 1% of their cohesive energies). The smallest cell can hold a layer that isn't stable. "], "members": [{"member": "Mg(0001)", "r²SCAN+rVV10": 1.08, "PBEsol": 1.02, "rev-vdW-DF2": 1.02, "RPBE": 0.92}, {"member": "Mo(100)", "note": "Its own record lists doubts.", "r²SCAN+rVV10": -1.25, "PBEsol": -1.21, "rev-vdW-DF2": -1.18, "RPBE": -1.06}, {"member": "Nb(100)", "r²SCAN+rVV10": -0.54, "PBEsol": -0.59, "rev-vdW-DF2": -0.57, "RPBE": -0.49}, {"member": "Ta(100)", "r²SCAN+rVV10": -0.66, "PBEsol": -0.67, "rev-vdW-DF2": -0.64, "RPBE": -0.58}, {"member": "Ti(0001)", "note": "Its own record lists doubts.", "r²SCAN+rVV10": 0.26, "PBEsol": 0.14, "rev-vdW-DF2": 0.15, "RPBE": 0.18}, {"member": "TiN(111), with a full layer of O in the places of the next N", "r²SCAN+rVV10": 0.62, "PBEsol": 0.65, "rev-vdW-DF2": 0.59, "RPBE": 0.83}, {"member": "V(100)", "note": "Its own record lists doubts.", "r²SCAN+rVV10": -0.28, "PBEsol": -0.33, "rev-vdW-DF2": -0.31, "RPBE": -0.23}, {"member": "W(100)", "note": "Its own record lists doubts.", "r²SCAN+rVV10": -1.69, "PBEsol": -1.58, "rev-vdW-DF2": -1.52, "RPBE": -1.45}, {"member": "bare MgO(100)", "r²SCAN+rVV10": 1.55, "PBEsol": 1.51, "rev-vdW-DF2": 1.5}, {"member": "bare TaC(100)", "r²SCAN+rVV10": -0.12, "PBEsol": -0.11, "rev-vdW-DF2": -0.11, "RPBE": 0.02}, {"member": "bare TiC(100)", "r²SCAN+rVV10": 0.12, "PBEsol": 0.08, "rev-vdW-DF2": 0.06, "RPBE": 0.22}, {"member": "bare TiN(100)", "r²SCAN+rVV10": 0.18, "PBEsol": 0.16, "rev-vdW-DF2": 0.17, "RPBE": 0.4}, {"member": "bare TiN(111), ending in Ti", "note": "Its own record lists doubts.", "r²SCAN+rVV10": -0.03, "PBEsol": -0.07, "rev-vdW-DF2": -0.09, "RPBE": 0.0}, {"member": "bare ZrN(100)", "r²SCAN+rVV10": 0.22, "PBEsol": 0.27, "rev-vdW-DF2": 0.26, "RPBE": 0.4}, {"member": "monolayer MoS₂", "r²SCAN+rVV10": 0.94, "PBEsol": 0.91, "rev-vdW-DF2": 0.95}, {"member": "monolayer WSe₂", "r²SCAN+rVV10": 1.75, "PBEsol": 1.68, "rev-vdW-DF2": 1.73}, {"member": "monolayer WS₂", "r²SCAN+rVV10": 1.25, "PBEsol": 1.17, "rev-vdW-DF2": 1.23}], "agreement": {"margin": 0.04, "all methods": {"on_each_member's_sign": {"agree": 15, "disagree": 0, "too_close_to_tell": 2}, "on_each_pair's_order": {"agree": 131, "disagree": 1, "too_close_to_tell": 4}}, "PBEsol against r²SCAN+rVV10": {"on_each_member's_sign": {"agree": 16, "disagree": 0, "too_close_to_tell": 1}, "on_each_pair's_order": {"agree": 132, "disagree": 0, "too_close_to_tell": 4}, "mean_difference": -0.0218, "mean_absolute_difference_as_percent_of_the_mean_size": 6.8, "mean_absolute_difference_in_changes_between_members_as_percent_of_their_mean_size": 5.7}, "rev-vdW-DF2 against r²SCAN+rVV10": {"on_each_member's_sign": {"agree": 16, "disagree": 0, "too_close_to_tell": 1}, "on_each_pair's_order": {"agree": 132, "disagree": 0, "too_close_to_tell": 4}, "mean_difference": -0.00941, "mean_absolute_difference_as_percent_of_the_mean_size": 6.4, "mean_absolute_difference_in_changes_between_members_as_percent_of_their_mean_size": 6.1}, "RPBE against r²SCAN+rVV10": {"on_each_member's_sign": {"agree": 11, "disagree": 0, "too_close_to_tell": 2}, "on_each_pair's_order": {"agree": 73, "disagree": 1, "too_close_to_tell": 4}, "mean_difference": 0.0962, "mean_absolute_difference_as_percent_of_the_mean_size": 24.5, "mean_absolute_difference_in_changes_between_members_as_percent_of_their_mean_size": 16.2}}}, {"quantity": "layer 2's energy per atom over the bulk metal, in eV", "methods_and_checks": ["Slab DFT in our DFT code, on pseudomorphic layers in the face's smallest cell, whose stacking r²SCAN+rVV10 chose and each method relaxed (VASP's values are single points). A negative first layer wets. This method missed our own mark against measurements. In r²SCAN+rVV10 the first layer's sign gave the observed growth in 29 of 35 pairs, and wrongly said 'wets' in 1 and 'does not wet' in 5, while guessing that metals alone are wetted gets 29. Most of the latter misses are cobalt's. Real growth needn't be in equilibrium, and no nitride or carbide was among those pairs. On twelve of their own faces, metals' layers, which should be zero, were within 0.04 eV of it (about 1% of their cohesive energies). The smallest cell can hold a layer that isn't stable. "], "members": [{"member": "Mg(0001)", "r²SCAN+rVV10": -0.28, "PBEsol": -0.3, "rev-vdW-DF2": -0.29, "RPBE": -0.28}, {"member": "Mo(100)", "note": "Its own record lists doubts.", "r²SCAN+rVV10": 0.08, "PBEsol": 0.08, "rev-vdW-DF2": 0.07, "RPBE": 0.1}, {"member": "Nb(100)", "r²SCAN+rVV10": 0.25, "PBEsol": 0.23, "rev-vdW-DF2": 0.22, "RPBE": 0.24}, {"member": "Ta(100)", "r²SCAN+rVV10": 0.32, "PBEsol": 0.29, "rev-vdW-DF2": 0.29, "RPBE": 0.3}, {"member": "Ti(0001)", "note": "Its own record lists doubts.", "r²SCAN+rVV10": 0.26, "PBEsol": 0.26, "rev-vdW-DF2": 0.26, "RPBE": 0.26}, {"member": "TiN(111), with a full layer of O in the places of the next N", "r²SCAN+rVV10": -0.14, "PBEsol": -0.22, "rev-vdW-DF2": -0.16, "RPBE": 0.05}, {"member": "V(100)", "note": "Its own record lists doubts.", "r²SCAN+rVV10": 0.31, "PBEsol": 0.3, "rev-vdW-DF2": 0.29, "RPBE": 0.31}, {"member": "W(100)", "note": "Its own record lists doubts.", "r²SCAN+rVV10": 0.16, "PBEsol": 0.13, "rev-vdW-DF2": 0.12, "RPBE": 0.16}, {"member": "bare MgO(100)", "r²SCAN+rVV10": -0.26, "PBEsol": -0.32, "rev-vdW-DF2": -0.29}, {"member": "bare TaC(100)", "r²SCAN+rVV10": -0.17, "PBEsol": -0.16, "rev-vdW-DF2": -0.16, "RPBE": -0.14}, {"member": "bare TiC(100)", "r²SCAN+rVV10": -0.28, "PBEsol": -0.27, "rev-vdW-DF2": -0.24, "RPBE": -0.21}, {"member": "bare TiN(100)", "r²SCAN+rVV10": 0.01, "PBEsol": -0.01, "rev-vdW-DF2": 0.0, "RPBE": 0.05}, {"member": "bare TiN(111), ending in Ti", "note": "Its own record lists doubts.", "r²SCAN+rVV10": 0.16, "PBEsol": 0.09, "rev-vdW-DF2": 0.13, "RPBE": 0.22}, {"member": "bare ZrN(100)", "r²SCAN+rVV10": -0.18, "PBEsol": -0.2, "rev-vdW-DF2": -0.21, "RPBE": -0.19}, {"member": "monolayer MoS₂", "r²SCAN+rVV10": -0.18, "PBEsol": -0.22, "rev-vdW-DF2": -0.25}, {"member": "monolayer WSe₂", "r²SCAN+rVV10": -0.35, "PBEsol": -0.4, "rev-vdW-DF2": -0.42}, {"member": "monolayer WS₂", "r²SCAN+rVV10": -0.2, "PBEsol": -0.24, "rev-vdW-DF2": -0.27}], "agreement": {"margin": 0.04, "all methods": {"on_each_member's_sign": {"agree": 15, "disagree": 1, "too_close_to_tell": 1}, "on_each_pair's_order": {"agree": 107, "disagree": 1, "too_close_to_tell": 28}}, "PBEsol against r²SCAN+rVV10": {"on_each_member's_sign": {"agree": 16, "disagree": 0, "too_close_to_tell": 1}, "on_each_pair's_order": {"agree": 116, "disagree": 0, "too_close_to_tell": 20}, "mean_difference": -0.0276, "mean_absolute_difference_as_percent_of_the_mean_size": 14.2, "mean_absolute_difference_in_changes_between_members_as_percent_of_their_mean_size": 11.4}, "rev-vdW-DF2 against r²SCAN+rVV10": {"on_each_member's_sign": {"agree": 16, "disagree": 0, "too_close_to_tell": 1}, "on_each_pair's_order": {"agree": 112, "disagree": 0, "too_close_to_tell": 24}, "mean_difference": -0.0247, "mean_absolute_difference_as_percent_of_the_mean_size": 14.5, "mean_absolute_difference_in_changes_between_members_as_percent_of_their_mean_size": 11.8}, "RPBE against r²SCAN+rVV10": {"on_each_member's_sign": {"agree": 11, "disagree": 1, "too_close_to_tell": 1}, "on_each_pair's_order": {"agree": 66, "disagree": 0, "too_close_to_tell": 12}, "mean_difference": 0.0285, "mean_absolute_difference_as_percent_of_the_mean_size": 17.3, "mean_absolute_difference_in_changes_between_members_as_percent_of_their_mean_size": 20.7}}}, {"quantity": "the first layer buried under the substrate's top one, over lying on it, in eV per atom", "methods_and_checks": ["Slab DFT in our DFT code, on pseudomorphic layers in the face's smallest cell, whose stacking r²SCAN+rVV10 chose and each method relaxed (VASP's values are single points). A negative first layer wets. This method missed our own mark against measurements. In r²SCAN+rVV10 the first layer's sign gave the observed growth in 29 of 35 pairs, and wrongly said 'wets' in 1 and 'does not wet' in 5, while guessing that metals alone are wetted gets 29. Most of the latter misses are cobalt's. Real growth needn't be in equilibrium, and no nitride or carbide was among those pairs. On twelve of their own faces, metals' layers, which should be zero, were within 0.04 eV of it (about 1% of their cohesive energies). The smallest cell can hold a layer that isn't stable. "], "members": [{"member": "Mg(0001)", "r²SCAN+rVV10": -0.58, "PBEsol": -0.54, "rev-vdW-DF2": -0.54, "RPBE": -0.48}, {"member": "Mo(100)", "note": "Its own record lists doubts.", "r²SCAN+rVV10": 1.23, "PBEsol": 1.37, "rev-vdW-DF2": 1.29, "RPBE": 1.21}, {"member": "Nb(100)", "r²SCAN+rVV10": 0.89, "PBEsol": 0.92, "rev-vdW-DF2": 0.88, "RPBE": 0.85}, {"member": "Ta(100)", "r²SCAN+rVV10": 1.23, "PBEsol": 1.17, "rev-vdW-DF2": 1.11, "RPBE": 1.11}, {"member": "Ti(0001)", "note": "Its own record lists doubts.", "r²SCAN+rVV10": 0.04, "PBEsol": 0.16, "rev-vdW-DF2": 0.16, "RPBE": 0.1}, {"member": "V(100)", "note": "Its own record lists doubts.", "r²SCAN+rVV10": 0.75, "PBEsol": 1.12, "rev-vdW-DF2": 1.06, "RPBE": 0.92}, {"member": "W(100)", "note": "Its own record lists doubts.", "r²SCAN+rVV10": 2.02, "PBEsol": 1.98, "rev-vdW-DF2": 1.87, "RPBE": 1.87}], "agreement": {"margin": 0.04, "all methods": {"on_each_member's_sign": {"agree": 6, "disagree": 0, "too_close_to_tell": 1}, "on_each_pair's_order": {"agree": 19, "disagree": 1, "too_close_to_tell": 1}}, "PBEsol against r²SCAN+rVV10": {"on_each_member's_sign": {"agree": 6, "disagree": 0, "too_close_to_tell": 1}, "on_each_pair's_order": {"agree": 19, "disagree": 1, "too_close_to_tell": 1}, "mean_difference": 0.0857, "mean_absolute_difference_as_percent_of_the_mean_size": 11.9, "mean_absolute_difference_in_changes_between_members_as_percent_of_their_mean_size": 16.3}, "rev-vdW-DF2 against r²SCAN+rVV10": {"on_each_member's_sign": {"agree": 6, "disagree": 0, "too_close_to_tell": 1}, "on_each_pair's_order": {"agree": 19, "disagree": 1, "too_close_to_tell": 1}, "mean_difference": 0.0357, "mean_absolute_difference_as_percent_of_the_mean_size": 12.0, "mean_absolute_difference_in_changes_between_members_as_percent_of_their_mean_size": 18.1}, "RPBE against r²SCAN+rVV10": {"on_each_member's_sign": {"agree": 6, "disagree": 0, "too_close_to_tell": 1}, "on_each_pair's_order": {"agree": 19, "disagree": 1, "too_close_to_tell": 1}, "mean_difference": 0.0, "mean_absolute_difference_as_percent_of_the_mean_size": 9.8, "mean_absolute_difference_in_changes_between_members_as_percent_of_their_mean_size": 14.1}}}]}